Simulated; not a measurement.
{"material": "amorphous Si₆₉Sr₁₉Sc₁₂ oxynitride with 18% N", "family": "silicate, aluminate and oxynitride glasses", "design": {"Al": 0, "Mg": 0, "Sr": 19, "La": 0, "Y": 0, "Sc": 12, "Ta": 0, "Ti": 0, "nitrogen": 18}, "nominal_atomic_percent": {"Si": 26.48, "Sr": 7.29, "Sc": 4.61, "O": 50.53, "N": 11.09}, "method": "One small cell of this glass, which a learned potential quenched from the melt. r²SCAN in the DFT code relaxed the atoms without spin, in a cell whose volume the potential had set, and HSE06 was run on the result. A gap lies between a cell's highest filled and lowest empty levels at Γ, so tail and defect states count. The formation energy is from the elements' crystals and O₂ and N₂ molecules, with no correction. The quench is many orders of magnitude faster than any real melt's, and the glass has no hydrogen or pores, so a deposited film may be denser or lighter. This composition may crystallise, unmix or lose nitrogen when it is really melted.", "check_against_measurements": "None of these values has been checked against measurements.", "atoms_in_the_cell": {"N": 9, "O": 41, "Sc": 3, "Si": 22, "Sr": 6}, "shows_crystalline_order": false, "formation_energy_ev_per_atom": -2.696, "r2scan_gap_ev": 3.161, "hse06_gap_ev": 4.285, "relaxation": {"converged": true, "steps": 9, "energy_change_ev": -0.13, "largest_force_left_ev_per_angstrom": 0.034}, "structure_from_the_learned_potential": {"cubic_cell_side_angstrom": 10.442, "positions_angstrom": {"N": [[5.273, 5.506, 3.626], [9.986, 9.511, 7.817], [7.696, 8.525, 6.723], [6.082, 0.015, 4.977], [1.627, 8.875, 1.148], [0.16, 6.029, 2.528], [2.404, 5.49, 4.074], [7.912, 1.336, 3.228], [0.557, 1.839, 8.626]], "O": [[6.237, 10.084, 0.778], [1.939, 10.169, 9.115], [8.027, 6.258, 3.141], [5.893, 7.218, 9.46], [5.001, 1.417, 2.913], [6.403, 5.108, 6.094], [8.766, 6.513, 8.276], [10.152, 10.226, 10.361], [3.516, 9.592, 3.01], [3.254, 6.3, 9.102], [4.687, 7.708, 7.372], [1.333, 4.38, 8.833], [3.457, 4.476, 1.698], [10.415, 1.273, 4.584], [6.162, 7.454, 1.883], [8.504, 6.095, 0.479], [3.281, 0.57, 0.871], [4.113, 3.751, 5.325], [9.587, 3.732, 7.038], [9.222, 8.205, 1.423], [2.331, 1.514, 3.196], [8.022, 0.863, 6.988], [5.887, 1.664, 9.334], [2.455, 0.662, 5.716], [1.572, 3.151, 5.2], [3.901, 3.79, 8.569], [3.46, 7.083, 2.226], [8.676, 9.518, 4.475], [7.548, 9.895, 9.171], [0.054, 6.503, 5.301], [6.426, 7.833, 4.537], [1.61, 8.045, 3.813], [9.678, 2.96, 2.176], [6.399, 2.908, 4.709], [2.509, 5.231, 6.742], [6.99, 4.887, 8.972], [9.493, 4.105, 9.589], [8.066, 1.534, 0.428], [7.059, 3.542, 1.815], [3.842, 8.735, 9.903], [10.215, 10.317, 2.528]], "Sc": [[6.98, 8.321, 0.384], [9.696, 7.66, 6.856], [6.629, 6.688, 7.488]], "Si": [[8.304, 9.912, 7.662], [8.188, 2.426, 1.834], [0.309, 0.193, 8.875], [9.145, 6.577, 1.949], [2.528, 8.353, 2.504], [0.966, 6.505, 3.943], [8.459, 5.364, 9.437], [5.582, 4.356, 4.893], [3.663, 5.566, 2.848], [2.8, 4.92, 8.323], [3.595, 0.72, 2.491], [10.401, 9.386, 1.246], [6.865, 0.673, 10.149], [6.447, 6.757, 3.282], [7.192, 9.202, 5.175], [6.327, 1.345, 3.971], [2.628, 4.414, 5.348], [1.606, 1.552, 4.697], [10.429, 3.392, 8.365], [4.356, 7.519, 8.955], [9.269, 0.412, 3.727], [2.677, 9.696, 0.04]], "Sr": [[5.364, 3.834, 0.232], [9.377, 3.944, 4.541], [1.033, 4.022, 1.089], [3.981, 9.116, 5.453], [7.108, 2.915, 7.447], [3.066, 1.623, 7.927]]}}, "structure_relaxed_by_dft": {"cubic_cell_side_angstrom": 10.442, "positions_angstrom": {"N": [[5.28, 5.518, 3.62], [9.999, 9.502, 7.837], [7.681, 8.527, 6.751], [6.095, 0.013, 5.004], [1.629, 8.879, 1.142], [0.163, 6.019, 2.535], [2.403, 5.516, 4.083], [7.925, 1.345, 3.253], [0.562, 1.849, 8.625]], "O": [[6.192, 10.111, 0.78], [1.95, 10.17, 9.106], [8.033, 6.265, 3.132], [5.854, 7.222, 9.445], [5.008, 1.399, 2.933], [6.397, 5.117, 6.092], [8.809, 6.507, 8.298], [10.165, 10.246, 10.366], [3.538, 9.574, 2.99], [3.206, 6.32, 9.077], [4.658, 7.696, 7.35], [1.266, 4.434, 8.829], [3.442, 4.477, 1.706], [0.004, 1.236, 4.593], [6.169, 7.469, 1.879], [8.545, 6.007, 0.499], [3.302, 0.567, 0.862], [4.111, 3.783, 5.324], [9.616, 3.713, 6.982], [9.214, 8.192, 1.4], [2.347, 1.485, 3.198], [8.051, 0.857, 7.025], [5.906, 1.671, 9.316], [2.494, 0.656, 5.73], [1.595, 3.135, 5.182], [3.828, 3.794, 8.608], [3.457, 7.079, 2.223], [8.697, 9.516, 4.507], [7.569, 9.889, 9.212], [0.064, 6.565, 5.316], [6.447, 7.848, 4.528], [1.606, 8.064, 3.805], [9.662, 2.994, 2.157], [6.379, 2.906, 4.724], [2.468, 5.205, 6.743], [6.999, 4.928, 8.931], [9.426, 4.028, 9.549], [8.053, 1.53, 0.453], [7.025, 3.518, 1.837], [3.849, 8.755, 9.874], [10.192, 10.307, 2.518]], "Sc": [[6.917, 8.378, 0.37], [9.687, 7.684, 6.871], [6.632, 6.649, 7.509]], "Si": [[8.313, 9.909, 7.699], [8.177, 2.432, 1.845], [0.326, 0.207, 8.878], [9.151, 6.569, 1.939], [2.527, 8.357, 2.502], [0.952, 6.521, 3.948], [8.476, 5.348, 9.436], [5.583, 4.364, 4.891], [3.664, 5.566, 2.849], [2.744, 4.926, 8.326], [3.614, 0.709, 2.492], [10.389, 9.377, 1.238], [6.865, 0.688, 10.156], [6.46, 6.773, 3.276], [7.213, 9.202, 5.19], [6.336, 1.338, 3.99], [2.618, 4.419, 5.341], [1.631, 1.529, 4.702], [10.417, 3.389, 8.333], [4.326, 7.514, 8.929], [9.277, 0.401, 3.74], [2.677, 9.7, 0.033]], "Sr": [[5.377, 3.896, 0.229], [9.403, 3.91, 4.521], [1.013, 3.993, 1.042], [3.99, 9.091, 5.42], [7.141, 2.902, 7.438], [3.141, 1.616, 7.956]]}}, "run_times": ["a learned potential's quench at 7 K/ps in LAMMPS, 4 melts to a run, 4 runs (399 to 401 atoms): 2,908 to 3,974 s each on 4 vCPUs (AMD EPYC).", "a learned potential's quench of 6 small cells in LAMMPS (81 atoms): 212 s on 4 vCPUs (AMD EPYC).", "r²SCAN relaxation, 6 runs (78 to 83 atoms): 62 to 84 s each on 16 vCPUs (Intel Xeon).", "r²SCAN single point, 6 runs (78 to 83 atoms): 12 to 14 s each on 16 vCPUs (Intel Xeon).", "HSE06 single point, 6 runs (78 to 83 atoms): 17 to 30 s each on 16 vCPUs (Intel Xeon)."]}